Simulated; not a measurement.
{"property": "nucleation of a metal on a surface: a small cluster, flat against heaped", "metal": "Au", "atoms": 4, "substrate": "bare α-Al₂O₃(0001)", "series": ["Au clusters on bare α-Al₂O₃(0001), by the number of atoms", "Clusters of 4 atoms on bare α-Al₂O₃(0001), by the metal", "Clusters of 4 Au atoms, by the substrate"], "slab": "The slab was cut from the bulk crystal, with 4 Al–O₃–Al layers, of which the lowest is held. Its back is bare and relaxed. Its cell has 140 atoms.", "method": "Plane-wave PAW DFT, with a dipole correction, a 2×2 k-mesh and 0.03 eV of Gaussian smearing, from which the energies are extrapolated to none. r²SCAN+rVV10 (cutoff 570 eV) chose the structures. PBEsol (510 eV) and rev-vdW-DF2 (510 eV) relaxed those again wherever they give a value, with no wider search. All are on r²SCAN+rVV10's lattice. HSE06+D3(BJ) (510 eV) gives single points on r²SCAN+rVV10's structures. In the DFT code each final energy had a search for lower electronic states with collinear spins, which doesn't try every magnetic order. There is no spin–orbit, zero-point or thermal term, and no vibrations were calculated. The free atom is in each method's lowest state, which needn't be the real atom's.", "search": "The learned potentials PET-MAD-S v1.6.0 and PET-OMat-S v1.0.0 (with D3) and a third one relaxed 470 random, grown and altered starts, and any that split or came within 4.3 Å of its periodic image was dropped. r²SCAN+rVV10 at 450 eV on a 1×1 k-mesh shifted off Γ began to relax 18 of their low structures, and went on with 8, of which 4 had the full settings. A potential also chose some of the relaxations' steps, but every structure here ends on DFT's own forces (at most 0.06 eV/Å, or 0.08 in the other relaxed methods).", "definitions": "A cluster is heaped if an atom sits on top of others, or stands over 1.2 Å above one and clearly further from the slab, so an upright one counts. Any other is called flat, and can be tilted, puckered or even three-dimensional. Either may be a saddle. One under which a bond of the slab has parted counts apart, as reacted. Reactions, alloying and defects weren't searched for. But for their difference, the energies are of the lower of flat and heaped, and a positive binding is a gain.", "known_errors": "This method missed our own marks against measurements. In r²SCAN+rVV10, dimers' binding on metals had a median error of 47% (0.09 eV; always guessing the measured median gives 34%), too strong in 6 of 14, with the right sign in 10 of 11 changes over 0.1 eV. Lone atoms' binding, nearly all on metals, had a median error of 26% (0.53 eV; always guessing the measured median gives 15%), too strong in 21 of 26, with the right sign in 48 of 62 changes over 0.1 eV. Whether the flat cluster of six is the lower gave the observed wetting in 50 of 59 pairs, and wrongly said 'wets' in 9 and 'does not wet' in 0, while guessing that metals alone are wetted gets 50. No nitride, silica or passivated face was among these. A search of twice the effort from another seed, on 25 random pairs of this sort, ended over 0.1 eV lower for 8 of 129 structures and as much higher for 1 (by at most 1.2 eV, or 11% of that one's binding against free atoms). It found 6 forms that the first hadn't, and missed 3. With a denser mesh (and a metal one layer thicker) or a wider sheet, the binding per atom of 12 clusters of four against free atoms moved by at most 0.09 eV (2%). Heaped less flat moved by at most 0.11 eV (10% of its mean size), but for one case whose new search missed the lowest heap, by 2.0 eV.", "note": "Its flat form's atoms differ in height by 1.2 Å, so that form isn't a level layer.", "energies_eV": {"heaped less flat, for the whole cluster (positive if flat is lower)": {"r²SCAN+rVV10": 0.19, "PBEsol": 0.16, "rev-vdW-DF2": 0.17, "HSE06+D3(BJ)": 0.33}, "binding per atom, against lone adatoms": {"r²SCAN+rVV10": 1.32, "PBEsol": 1.46, "rev-vdW-DF2": 1.27, "HSE06+D3(BJ)": 1.38}, "binding of the last atom, against a lone adatom": {"r²SCAN+rVV10": 1.86, "PBEsol": 2.04, "rev-vdW-DF2": 1.78}, "energy per atom over the bulk metal": {"r²SCAN+rVV10": 1.28, "PBEsol": 1.26, "rev-vdW-DF2": 1.08}, "binding per atom, against free atoms": {"r²SCAN+rVV10": 2.54, "PBEsol": 2.47, "rev-vdW-DF2": 2.29, "HSE06+D3(BJ)": 2.34}, "binding against two clusters, of 2 and 2 atoms": {"r²SCAN+rVV10": 0.99, "PBEsol": 0.95, "rev-vdW-DF2": 0.88, "HSE06+D3(BJ)": 0.82}}, "agreement_on_the_sign": {"heaped less flat, for the whole cluster (positive if flat is lower)": "all 4 methods agree", "binding per atom, against lone adatoms": "all 4 methods agree"}, "structures_in_r²SCAN+rVV10": {"surface_cell_ang": [[12.58, 0.0], [-6.29, 10.89]], "flat": {"shape": "planar", "raised_atoms": 0, "distances_between_neighbours_ang": [2.52, 2.59, 2.64, 2.68], "each_atom's_nearest_in_the_slab_ang": ["Al 2.48", "Al 2.63", "O 2.12", "O 3.09, Al 3.13, O 3.43, O 3.48"], "heights_over_the_clean_slab's_highest_atom_but_H_ang": [2.81, 2.97, 1.81, 2.72], "largest_move_of_a_slab_atom_but_H_ang": 0.63, "bader_charge_e": -0.22, "atoms'_Hirshfeld_moments_muB": [0.0, 0.0, 0.0, 0.0], "moment_of_the_cell_muB": 0.0, "highest_filled_and_lowest_empty_level_on_the_mesh_from_the_vacuum_eV": [-5.93, -3.76], "binding_within_the_cluster_lifted_off_and_frozen_eV": 6.69, "binding_of_that_frozen_cluster_to_the_slab_eV": 3.48, "distance_to_its_periodic_image_ang": 8.0, "atoms_from_its_middle_ang": ["Au 0.13 3.01 0.23", "Au 0.91 -2.06 0.39", "Au -1.33 -1.45 -0.77", "Au 0.29 0.49 0.15"], "nearest_slab_atoms_ang": ["O -2.08 -1.12 -2.73", "Al -0.01 2.55 -2.20", "Al 0.89 -2.10 -2.24", "O -0.39 -3.14 -2.76", "O 0.62 -0.49 -2.77", "Al -0.88 0.00 -3.60", "O -0.29 4.17 -2.74", "O -2.97 -3.55 -2.71", "Al -1.77 -2.64 -3.90"]}, "heaped": {"shape": "planar", "raised_atoms": 1, "distances_between_neighbours_ang": [2.52, 2.54, 2.64, 2.83], "each_atom's_nearest_in_the_slab_ang": ["O 2.50, Al 2.52, O 2.83", "O 2.18", "Al 2.65", "Al 4.62"], "heights_over_the_clean_slab's_highest_atom_but_H_ang": [2.12, 1.87, 2.97, 4.33], "largest_move_of_a_slab_atom_but_H_ang": 0.4, "bader_charge_e": -0.27, "atoms'_Hirshfeld_moments_muB": [0.0, 0.0, 0.0, 0.0], "moment_of_the_cell_muB": 0.0, "highest_filled_and_lowest_empty_level_on_the_mesh_from_the_vacuum_eV": [-5.72, -3.35], "binding_within_the_cluster_lifted_off_and_frozen_eV": 6.62, "binding_of_that_frozen_cluster_to_the_slab_eV": 3.36, "distance_to_its_periodic_image_ang": 8.6, "atoms_from_its_middle_ang": ["Au 2.50 1.66 -0.70", "Au -1.80 -0.84 -0.95", "Au 0.58 0.24 0.15", "Au -1.28 -1.06 1.50"], "nearest_slab_atoms_ang": ["O -2.62 -1.15 -2.95", "O 3.52 2.35 -2.87", "Al 1.23 0.33 -2.41", "Al -2.35 -2.84 -2.62", "O -0.05 -0.71 -3.00", "O 0.95 1.92 -3.06", "O -1.70 1.26 -2.97", "O 2.74 -0.28 -3.01", "Al -1.42 -0.18 -4.18", "O -0.79 -3.37 -2.97"]}}, "states_in_HSE06+D3(BJ)": {"flat": {"moment_of_the_cell_muB": 0.0, "highest_filled_and_lowest_empty_level_on_the_mesh_from_the_vacuum_eV": [-6.4, -3.36]}, "heaped": {"moment_of_the_cell_muB": 0.0, "highest_filled_and_lowest_empty_level_on_the_mesh_from_the_vacuum_eV": [-5.98, -2.97]}, "clean slab": {"band_edges_from_the_vacuum_on_a_3x3_mesh_through_Gamma_eV": [-7.36, -1.19]}, "D3's_part_of_heaped_less_flat_which_can_jump_with_coordination_eV": 0.13}, "lone_adatom": {"binding_against_the_free_atom_eV": {"r²SCAN+rVV10": 1.23, "PBEsol": 1.01, "rev-vdW-DF2": 1.02, "HSE06+D3(BJ)": 0.96}, "in_r²SCAN+rVV10": {"each_atom's_nearest_in_the_slab_ang": ["O 2.29, Al 2.46"], "heights_over_the_clean_slab's_highest_atom_but_H_ang": [2.09], "largest_move_of_a_slab_atom_but_H_ang": 0.3, "bader_charge_e": -0.19, "atoms'_Hirshfeld_moments_muB": [0.7], "moment_of_the_cell_muB": 1.0, "highest_filled_and_lowest_empty_level_on_the_mesh_from_the_vacuum_eV": [-5.76, -4.33]}}, "free_atom's_unpaired_electrons": {"r²SCAN+rVV10": 1.0, "PBEsol": 1.0, "rev-vdW-DF2": 1.0, "HSE06+D3(BJ)": 1.0}, "bulk_metal_cohesive_energy_eV": {"r²SCAN+rVV10": 3.82, "PBEsol": 3.73, "rev-vdW-DF2": 3.37}, "clean_slab_in_r²SCAN+rVV10": {"band_edges_from_the_vacuum_on_a_3x3_mesh_through_Gamma_eV": [-6.64, -1.28]}, "other_runs": "Those of the lone adatom, the clean slab and the other references are in this pair's record of two atoms, and each smaller cluster's in its own.", "run_times": ["relaxations with a learned potential, and not DFT, 5 runs (144 atoms): 2 to 29 s each on one shared H100.", "search for a cluster's structures on the learned potential PET-MAD-S v1.6.0 (144 atoms): 691 s on 8 vCPUs (Intel Xeon).", "search for a cluster's structures on the learned potential PET-OMat-S v1.0.0 (144 atoms): 665 s on 8 vCPUs (Intel Xeon).", "r²SCAN+rVV10 points of a first look at a cluster, in the DFT code, 8 runs (144 atoms): 101 to 198 s each on 8 vCPUs (AMD EPYC, AMD EPYC 9755, Intel Xeon).", "r²SCAN+rVV10 points of a first look at a cluster (first steps chosen on PET-OMat-S v1.0.0, corrected to them), in the DFT code, 6 runs (144 atoms): 102 to 235 s each on 8 vCPUs (AMD EPYC, AMD EPYC 9755).", "r²SCAN+rVV10 points of a first look at a cluster (first steps chosen on PET-MAD-S v1.6.0, corrected to them), in the DFT code, 4 runs (144 atoms): 209 to 342 s each on 8 vCPUs (Intel Xeon).", "r²SCAN+rVV10 points that relax a cluster, in the DFT code, 5 runs (144 atoms): 59 to 147 s each on 8 vCPUs (AMD EPYC, AMD EPYC 9755, Intel Xeon).", "r²SCAN+rVV10 points that relax a cluster (first steps chosen on PET-MAD-S v1.6.0, corrected to them), in the DFT code, 2 runs (144 atoms): 64 to 143 s each on 8 vCPUs (Intel Xeon).", "r²SCAN+rVV10 points that relax a cluster (first steps chosen on PET-OMat-S v1.0.0, corrected to them), in the DFT code (144 atoms): 355 s on 8 vCPUs (Intel Xeon).", "r²SCAN+rVV10 points that relax a cluster, with the search for lower states, in the DFT code, 3 runs (144 atoms): 477 to 1,158 s each on 16 vCPUs (AMD EPYC, Intel Xeon).", "r²SCAN+rVV10 points that relax a cluster, with the search for lower states (first steps chosen on PET-MAD-S v1.6.0, corrected to them), in the DFT code (144 atoms): 363 s on 16 vCPUs (Intel Xeon).", "PBEsol points that relax a cluster, with the search for lower states, in the DFT code, 2 runs (144 atoms): 135 to 266 s each on 16 vCPUs (AMD EPYC, Intel Xeon).", "rev-vdW-DF2 points that relax a cluster, with the search for lower states, in the DFT code, 2 runs (144 atoms): 190 to 209 s each on 16 vCPUs (AMD EPYC).", "HSE06+D3(BJ) single point of a cluster on its slab, with the search for lower states, in the DFT code, 2 runs (144 atoms): 993 to 3,175 s each on 32 vCPUs (AMD EPYC, Intel Xeon).", "r²SCAN+rVV10 single points of a cluster lifted off its slab, with the search for lower states, in the DFT code, 2 runs (4 atoms): 79 to 187 s each on 8 vCPUs (Intel Xeon)."]}